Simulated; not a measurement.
{"formula": "Rb2Gd4Ag4S9", "space_group": "C2/m", "property": "orbital make-up of the electronic states", "method": {"name": "r²SCAN, with Löwdin's projections of the states", "program": "our DFT code", "known_error": "In our tests on 61 crystals, our DFT code and VASP agreed within 0.05 eV on a centre and 1 point on a share nine times in ten, but another choice of orbitals often changes a share by 10 to 60% of itself, and typically moves a centre by 0.1 eV, or by 0.3 for an early metal's d and 0.7 for a metal's p."}, "notes": ["Our DFT code projects the states on free atoms' orbitals, made orthogonal by Löwdin's method, and our own script averages over energy, so counts and shares are approximate.", "A shell's centre is the mean energy of the middle 80% of its filled states, over all its element's atoms, and its marks are the means around their 10% and 90% points. Its count includes its share of the bonds, so a formally empty shell has one too.", "r²SCAN puts Gd's filled 4f states about 3 eV too high, and its empty ones too low.", "Energies are from the valence-band top, and states are counted down to −12 eV, or −17 for Rb 4p, Gd 5d and S 3p. A shell may have gaps between its marks, so its centre is a mean and needn't be a level. Weight in a distant band can pull a mark far out, and the centre too.", "The shares of the highest filled and the lowest empty state are means over any states that are degenerate with them. Those within 0.3 eV can differ, since a flatter band nearby can outweigh that state.", "The rest of the states lies in shells that aren't named, such as most elements' outer s, or in no orbital, as between the atoms. Most metals' empty p shells aren't projected on, so their neighbours' counts and shares take in part of that weight.", "The d shell of Gd is wide enough to take in part of the neighbours' states, so its weight in the filled states can be too high.", "These states are calculated without spin–orbit coupling, which would split Gd 4f and Rb 4p.", "The remaining notes are on the crystal's structure and ground state.", "The gap in r²SCAN is typically 20 to 30% too narrow, by our tests.", "r²SCAN can choose the wrong magnetic order, or give one to a crystal that really has none."], "structure": {"cell": {"a": 14.434, "b": 4.137, "c": 16.456, "beta": 109.44}, "sites": [["Rb", "4i", 0.033, 0, 0.772], ["Ag", "4i", 0.2443, 0, 0.2266], ["Ag", "4i", 0.4359, 0, 0.5488], ["Gd", "4i", 0.2347, 0, 0.6076], ["Gd", "4i", 0.3483, 0, 0.9457], ["S", "2a", 0, 0, 0], ["S", "4i", 0.1522, 0, 0.4264], ["S", "4i", 0.2898, 0, 0.0923], ["S", "4i", 0.3578, 0, 0.7798], ["S", "4i", 0.3826, 0, 0.3714]], "relaxed_in": "r²SCAN", "starting_structure": "a guess, made by putting other elements into another crystal's structure, and relaxing or resizing it with learned potentials"}, "values": {"filled_shells": {"Rb 4p": {"electrons_per_atom": 6.0, "centre_eV": -10.55, "lower_mark_eV": -10.7, "upper_mark_eV": -10.5}, "Ag 4d": {"electrons_per_atom": 9.8, "centre_eV": -3.62, "lower_mark_eV": -4.7, "upper_mark_eV": -1.4}, "Gd 5d": {"electrons_per_atom": 1.8, "centre_eV": null, "lower_mark_eV": null, "upper_mark_eV": -1.3}, "Gd 4f": {"electrons_per_atom": 7.1, "centre_eV": -4.73, "lower_mark_eV": -4.9, "upper_mark_eV": -4.4}, "S 3p": {"electrons_per_atom": 4.9, "centre_eV": -2.42, "lower_mark_eV": -4.6, "upper_mark_eV": -0.7}}, "shares_within_0.3_eV_of_the_valence_band_top_percent": {"S 3p": 69, "Ag 4d": 23, "Gd 5d": 4, "Gd 4f": 2, "the rest": 3}, "shares_within_0.3_eV_of_the_conduction_band_bottom_percent": {"Gd 5d": 54, "Gd 4f": 35, "S 3p": 5, "the rest": 6}, "shares_of_the_highest_filled_state_percent": {"S 3p": 71, "Ag 4d": 22, "Gd 4f": 3, "Gd 5d": 2, "the rest": 2}, "shares_of_the_lowest_empty_state_percent": {"Gd 5d": 69, "Gd 4f": 13, "S 3p": 8, "Ag 4d": 1, "the rest": 9}}, "ground_state": {"method": "r²SCAN", "program": "our DFT code", "energy_above_hull_meV_per_atom": 10, "magnetic_order": "antiferromagnetic"}, "notes_on_the_results": {"notes": ["Part of Gd 5d lies far down, among the s bands, which pull its lower mark down to −11.8 eV, and can pull its centre too, which comes out at −3.64 eV, so neither is given as a value.", "The highest energy at which Rb 4p holds most of the states is −10.41 eV, and the next band begins 5.05 eV above that."]}, "run_times": {"this_property": ["Our DFT code, r²SCAN single point with density of states (19 atoms, 7×7×7 k-mesh, 14×14×14 k-mesh for the density of states, spin-polarised): 39 min on 16 vCPUs (Intel Xeon)."]}}